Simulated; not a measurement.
{"material": "P-3m1 SnS₂(0001) on Fm-3m CeO₂(111)", "family": "junctions of semiconductors and insulators", "design": {"substrate": "CeO2", "film": "SnS2", "fit": 1}, "method": "One abrupt interface between two stoichiometric slabs in vacuum, at 0 K, with the film strained to the substrate. Indices are on the axes of each space group's standard setting. Each crystal was relaxed beforehand in r²SCAN+rVV10 in VASP. The learned potential PET-MAD ranked its faces and endings, and with D3 chose the arrangement, and but for magnetic metals and some other magnets set the film's thinning and inner displacements and each slab's far face, which DFT holds as they are. r²SCAN+rVV10 in our DFT code (PAW, 480 eV, dipole correction) relaxed up to 6 Å on each side of the interface, and the same atoms of each slab alone, for up to three pairs of endings. The values are those of the pair with the highest work of separation less the cost of its two cuts, which is the potential's less what the bare slabs gain in DFT. Band edges are those of the unstrained bulk crystals in HSE06, plus any spin–orbit shift from r²SCAN in VASP, lined up by the atoms' potentials in each slab's middle, and followed to the interface along any field there.", "check_against_measurements": {"summary": "The valence offsets were compared with published measurements on 103 pairs, whatever face was measured, and the conduction offsets on 40, many of them derived from measured gaps. They were 0.91 and 0.93 eV off (root mean square). Half of the valence offsets were within 0.38 eV, but 19 missed by over 1 eV, and the worst by 3.9 eV. Sorted afterwards, those with a face that is said to be made neutral by a partly filled plane, or with a warning of a field, did no better than predicting no change, and those with a gap of over 6 eV were about 1.2 eV off. The work and the dipole are unchecked. About a fifth of the library was added after this comparison: most of its magnets, ordered alloys and semimetals, every crystal of over 24 atoms, and those with Pr, Nd or a noble gas.", "properties": {"valence offset": {"bar": "missed, with a mean error in a change of 0.92 eV, against a bar of 0.35 and 1.76 for predicting no change", "least_change_taken_as_resolved": "0.95 eV"}, "conduction offset": {"bar": "missed, with a mean error in a change of 0.70 eV, against a bar of 0.35 and 1.42 for predicting no change", "least_change_taken_as_resolved": "0.95 eV"}}}, "warnings": ["Nothing tests how far the two crystals would react in time, or whether this interface could be grown. Other faces, endings or oxygen contents can give very different values."], "substrate": {"formula": "CeO2", "space_group": "Fm-3m", "lattice_lengths_A": [5.422, 5.422, 5.422], "face": "(111)", "cells_in_the_ending": 1, "outer_planes_before_relaxing": "O, Ce at 0.8 Å, O at 1.6 Å", "on_the_relaxed_bare_face": "each element's outermost atom lies at a depth of 0.0 Å for O and 0.8 Å for Ce", "hse06_gap_eV": 3.48, "r2scan_rvv10_gap_without_spin_orbit_coupling_eV": 2.23, "spin_orbit_coupling_included": true, "bare_ionisation_energy_eV": 7.22, "bare_electron_affinity_eV": 3.74}, "film": {"formula": "SnS2", "space_group": "P-3m1", "lattice_lengths_A": [3.664, 3.664, 5.928], "face": "(0001)", "cells_in_the_ending": 1, "outer_planes_before_relaxing": "S, Sn at 1.5 Å, S at 2.9 Å", "on_the_relaxed_bare_face": "each element's outermost atom lies at a depth of 0.0 Å for S and 1.4 Å for Sn", "note": "The lattice lengths are the unstrained crystal's, and the bare levels the strained film's.", "hse06_gap_eV": 2.28, "r2scan_rvv10_gap_without_spin_orbit_coupling_eV": 1.69, "spin_orbit_coupling_included": true, "bare_ionisation_energy_eV": 7.43, "bare_electron_affinity_eV": 5.15}, "fit": "1 cell of SnS₂(0001) on 1 of CeO₂(111), with [2-1-10] along [10-1], in 12.7 Å² and 30 atoms; the film is strained by +4.6% and +4.6% in the plane and −4.3% along its normal", "values": {"valence_offset_eV": -0.5, "conduction_offset_eV": -1.7, "work_of_separation_J_per_m2": 0.49, "shortest_distance_across_A": 3.22, "interface_dipole_eV": -0.29, "alignment": "staggered (type II), with the lower conduction edge in SnS₂ and the higher valence edge in CeO₂"}, "standard_errors": {}, "definitions": {"valence_offset_eV": "The film's valence edge less the substrate's.", "conduction_offset_eV": "The film's conduction edge less the substrate's.", "work_of_separation_J_per_m2": "The energy to part the interface into two relaxed slabs, with the film still strained.", "shortest_distance_across_A": "The shortest distance between an atom of the substrate and one of the film.", "interface_dipole_eV": "How far joining raises the film's levels against the substrate's, from where a common vacuum level puts them."}, "search": ["the learned potential PET-MAD, with D3's dispersion, relaxed 32 placings, and has a work of separation of 0.68 J/m² for this one", "CeO₂ ends, before relaxing and in one cell of its face, in O, Ce at 0.8 Å, O at 1.6 Å", "SnS₂ ends, before relaxing and in one cell of its face, in S, Sn at 1.5 Å, S at 2.9 Å"], "other_endings": [], "bonding": "shortest distance across 3.22 Å (S–Ce, the film's atom first); contacts within 1.17 times their covalent radii and 0.7 Å of both atoms' shortest: S–Ce 7.9 per nm² at 3.22 Å", "structure": {"cell_A": [[3.834, 0.0, 0.0], [-1.917, 3.32, 0.0], [0.0, 0.0, 53.76]], "symbols": "O Ce O O Ce O O Ce O O Ce O O Ce O O Ce O S Sn S S Sn S S Sn S S Sn S", "substrate_atoms": 18, "positions_from_the_learned_potential_A": [[0.0, 0.0, 7.2], [1.92, 1.11, 7.96], [0.0, 2.21, 8.75], [1.92, 1.11, 10.27], [-0.0, 2.22, 11.07], [1.92, 3.32, 11.84], [0.0, 2.21, 13.41], [0.0, 0.0, 14.19], [1.92, 1.11, 14.97], [0.0, 0.0, 16.54], [1.92, 1.11, 17.32], [0.0, 2.21, 18.1], [1.92, 1.11, 19.66], [0.0, 2.21, 20.44], [1.92, 3.32, 21.22], [0.0, 2.21, 22.73], [0.0, 0.0, 23.55], [1.92, 1.11, 24.23], [-0.01, 2.23, 46.56], [1.91, 1.13, 45.16], [3.82, 0.02, 43.75], [-0.01, 2.23, 40.87], [1.91, 1.12, 39.47], [-0.01, 0.01, 38.07], [-0.01, 2.23, 35.2], [1.91, 1.12, 33.8], [-0.01, 0.01, 32.4], [-0.01, 2.22, 29.54], [1.91, 1.11, 28.16], [3.83, 0.0, 26.74]], "relaxed_positions_A": [[0.0, 0.0, 7.2], [1.92, 1.11, 7.96], [0.0, 2.21, 8.75], [1.92, 1.11, 10.27], [-0.0, 2.22, 11.07], [1.92, 3.32, 11.84], [0.0, 2.21, 13.41], [0.0, 0.0, 14.19], [1.92, 1.11, 14.97], [0.0, 0.0, 16.54], [1.92, 1.11, 17.32], [0.0, 2.21, 18.1], [1.92, 1.11, 19.67], [-0.0, 2.21, 20.45], [1.92, 3.32, 21.24], [-0.0, 2.21, 22.77], [-0.0, 0.0, 23.56], [1.92, 1.11, 24.32], [-0.01, 2.23, 46.61], [1.91, 1.12, 45.21], [3.83, 0.01, 43.8], [-0.01, 2.22, 40.92], [1.91, 1.11, 39.52], [-0.0, 0.01, 38.12], [-0.01, 2.22, 35.25], [1.91, 1.11, 33.85], [-0.0, 0.01, 32.45], [-0.0, 2.22, 29.56], [1.92, 1.11, 28.16], [3.83, 0.0, 26.78]], "largest_force_eV_per_A": 0.032}, "run_times": ["structure search with the learned potential PET-MAD and D3 (30 atoms): 124 s on 16 vCPUs (AMD EPYC).", "r²SCAN+rVV10 potentials and edges of a bulk crystal in our DFT code (3 atoms): 14 s on 16 vCPUs (AMD EPYC).", "HSE06 band edges of a bulk crystal in our DFT code (3 atoms): 74 s on 16 vCPUs (AMD EPYC).", "r²SCAN+rVV10 potentials and edges of a bulk crystal in our DFT code (3 atoms): 4 s on 16 vCPUs (AMD EPYC).", "HSE06 band edges of a bulk crystal in our DFT code (3 atoms): 7 s on 16 vCPUs (Intel Xeon).", "r²SCAN+rVV10 relaxation of a slab in our DFT code, 2 runs (18 to 30 atoms): 63 to 598 s each on 16 vCPUs (AMD EPYC, Intel Xeon).", "r²SCAN+rVV10 single point of a slab in our DFT code, 2 runs (18 to 30 atoms): 61 to 230 s each on 16 vCPUs (Intel Xeon).", "r²SCAN+rVV10 relaxation of a slab in our DFT code (12 atoms): 29 s on 16 vCPUs (Intel Xeon).", "r²SCAN+rVV10 single point of a slab in our DFT code (12 atoms): 17 s on 16 vCPUs (Intel Xeon)."]}